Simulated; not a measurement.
{"formula": "Fr2IrCl6", "space_group": "Fm-3m", "property": "a calculation that gave no result", "of": {"calculation": "harmonic phonons", "settings": {"functional": "r2SCAN", "listed": true}}, "method": {"name": "harmonic phonons, for the crystal as relaxed in r²SCAN+rVV10", "program": "dft"}, "notes": ["The remaining notes are on the crystal's structure and ground state.", "Nearly all the compounds of Fr from which the hull is built are copies of like elements' compounds, so a missing competing phase is likelier than usual.", "The ground state's two gaps alone don't show whether spin–orbit coupling has inverted the bands.", "Without a U, the gap in r²SCAN+rVV10 of a compound with moments on an open d shell can be several times too narrow.", "The magnetic orders were compared without spin–orbit coupling, which is strong on Ir, and can change which is lowest.", "r²SCAN+rVV10 can choose the wrong magnetic order, or give one to a crystal that really has none."], "caution": "The crystal's structure or ground state is in some doubt; see the notes after the results.", "structure": {"cell": {"a": 10.288}, "sites": [["Fr", "8c", 0.25, 0.25, 0.25], ["Ir", "4a", 0, 0, 0], ["Cl", "24e", 0.2273, 0, 0]], "relaxed_in": "r²SCAN+rVV10", "starting_structure": "a guess, made by putting other elements into another crystal's structure, with its cell estimated from like compounds, by learned potentials and a fit to DFT's volumes"}, "ground_state": {"method": "r²SCAN+rVV10", "program": "dft", "energy_above_hull_meV_per_atom": 0, "magnetic_order": "antiferromagnetic", "kind_of_order_is_decided_in_this_method": false}, "notes_on_the_results": {"notes": ["No spectrum is given, since one of its calculations didn't finish.", "The remaining notes are on the crystal's structure and ground state.", "The magnetic order is undecided, since the lowest states are too close to rank with confidence.", "In its magnetic order, a distortion strains the crystal by up to 2.6% and shifts atoms by up to 0.03 Å, which is averaged out in the structure that is given.", "Spin–orbit coupling takes the ground state's largest spin moment from 0.55 to 0.16 μB."]}, "run_times": {"this_calculation": ["r²SCAN+rVV10 single point, 12 runs (spin-polarised): from 1.8 min to 67 min (both of those: 18 atoms, 108 k-points) on 16 vCPUs (Intel Xeon), summing to 5.7 h.", "r²SCAN+rVV10 single point, 5 runs (spin-polarised): from 46 min (18 atoms, 108 k-points) to 1.7 h (36 atoms, 54 k-points) on 32 vCPUs (Intel Xeon), summing to 5.5 h.", "r²SCAN+rVV10 single point, with its SCF unconverged, 3 runs (36 atoms, 54 k-points, spin-polarised): 66 to 79 min each on 16 vCPUs (Intel Xeon), summing to 3.7 h.", "r²SCAN+rVV10 single point, unfinished (36 atoms, 54 k-points, spin-polarised): 5.0 h on 16 vCPUs (Intel Xeon).", "Together these used 405 vCPU-hours."]}}